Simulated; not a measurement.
{"material": "R-3m Ti₈C₅(0001) on P6₃/mmc MgMoN₂(0001)", "family": "metals on semiconductors and insulators", "design": {"substrate": "MgMoN2", "film": "Ti8C5", "fit": 1}, "method": "One abrupt interface between two stoichiometric slabs in vacuum, at 0 K, with the film strained to the substrate. Indices are on the axes of each space group's standard setting. Each crystal was relaxed beforehand in r²SCAN+rVV10 in VASP. The learned potential PET-MAD ranked its faces and endings, and with D3 chose the arrangement, and but for magnetic metals and some other magnets set the film's thinning and inner displacements and each slab's far face, which DFT holds as they are. r²SCAN+rVV10 in our DFT code (PAW, 480 eV, dipole correction) relaxed up to 6 Å on each side of the interface, and the same atoms of each slab alone, for up to three pairs of endings. The values are those of the pair with the highest work of separation less the cost of its two cuts, which is the potential's less what the bare slabs gain in DFT. Band edges are those of the unstrained bulk crystals in HSE06, plus any spin–orbit shift from r²SCAN in VASP, lined up by the atoms' potentials in each slab's middle, and followed to the interface along any field there.", "check_against_measurements": {"summary": "The barriers were compared with published measurements on 249 pairs, whatever face was measured and with a pair's two barriers related by its measured gap, and were 0.45 eV off for electrons and 0.53 for holes (root mean square), with the largest misses on wide gaps. Their differences between two substrates under one metal beat predicting none, though for electrons only narrowly without the gaps of over 5 eV, but those between two metals on one substrate didn't: they were 0.44 eV off against 0.38, though 70% of those measured at 0.2 eV or more had the right sign. The works were compared with those of 62 pairs, mostly from liquid drops on ceramics or glass and then raised by 28% (the median by which the solid metals' calculated surface energies exceed their liquids' measured surface tensions), and were 0.76 J/m² too high on average, most of all on nitrides, SiC and diamond, and their differences were worse than predicting none (1.04 against 0.54 J/m²). The dipole is unchecked. Where two metals' barriers were calculated to differ by 0.65 eV or more, the measured difference was typically a third of that, so a ranking of metals is the calculation's, and may not hold in real contacts. The 25 electron barriers that were calculated at 0.6 eV or less, with 1.5 eV or more for holes, were 0.5 eV too low on average. About a fifth of the library was added after this comparison: most of its magnets, ordered alloys and semimetals, every crystal of over 24 atoms, and those with Pr, Nd or a noble gas. Eleven electron barriers with those metals, seven of them Cr's, were then 0.77 eV off, or 0.43 without Cr on BN, which was 2.2 eV too low. Three more were stopped unfinished.", "properties": {"electron barrier": {"bar": "missed, with an error in a change of substrate of 0.63 eV, against a bar of 0.40 and 1.31 for predicting no change", "least_change_taken_as_resolved": "0.65 eV"}, "hole barrier": {"bar": "missed, with an error in a change of substrate of 0.80 eV, against a bar of 0.40 and 1.71 for predicting no change", "least_change_taken_as_resolved": "0.8 eV"}}, "failed": {"a barrier's change between two metals on one substrate": "an error of 0.44 eV, against a bar of 0.40 and 0.38 for predicting no change", "work of separation": "an error in a change of 1.04 J/m², against a bar of 0.45 and 0.54 for predicting no change"}}, "known_limit": "Against measurements of liquid metals on crystals with a gap, this method's works of separation did worse than predicting no change. They are those of ideal, clean faces, and can be many times the measured ones, above all on diamond, SiC and nitrides.", "warnings": ["Nothing tests how far the two crystals would react in time, or whether this interface could be grown. Other faces, endings or oxygen contents can give very different values."], "caution": "Some of these results are doubtful; see the notes after them.", "substrate": {"formula": "MgMoN2", "space_group": "P6_3/mmc", "lattice_lengths_A": [2.906, 2.906, 10.504], "face": "(0001)", "cells_in_the_ending": 2, "outer_planes_before_relaxing": "Mg, N₂ at 1.3 Å, Mo₂ at 2.6 Å", "on_the_relaxed_bare_face": "each element's outermost atom lies at a depth of 0.0 Å for Mg, 1.1 Å for N and 2.4 Å for Mo", "hse06_gap_eV": 1.28, "r2scan_rvv10_gap_without_spin_orbit_coupling_eV": 0.87, "spin_orbit_coupling_included": true, "bare_ionisation_energy_eV": 3.23, "bare_electron_affinity_eV": 1.95}, "film": {"formula": "Ti8C5", "space_group": "R-3m", "lattice_lengths_A": [6.117, 6.117, 14.826], "face": "(0001)", "cells_in_the_ending": 1, "outer_planes_before_relaxing": "C, Ti₄ at 1.3 Å, C₄ at 2.5 Å", "on_the_relaxed_bare_face": "each element's outermost atom lies at a depth of 0.0 Å for C and 1.1 Å for Ti", "note": "The lattice lengths are the unstrained crystal's, and the bare levels the strained film's.", "bare_work_function_eV": 5.39}, "fit": "1 cell of Ti₈C₅(0001) on 4 of MgMoN₂(0001), with [2-1-10] along [1-210], in 29.3 Å² and 119 atoms; the film is strained by −5.0% and −5.0% in the plane and +2.6% along its normal", "values": {"electron_barrier_eV": 1.54, "hole_barrier_eV": -0.26, "work_of_separation_J_per_m2": 2.27, "shortest_distance_across_A": 2.23, "interface_dipole_eV": 1.91}, "standard_errors": {"work_of_separation_J_per_m2": 0.16, "electron_barrier_eV": 0.26, "hole_barrier_eV": 0.26, "interface_dipole_eV": 0.41, "shortest_distance_across_A": 0.43}, "definitions": {"electron_barrier_eV": "The substrate's conduction edge less the Fermi level.", "hole_barrier_eV": "The Fermi level less the substrate's valence edge.", "work_of_separation_J_per_m2": "The energy to part the interface into two relaxed slabs, with the film still strained.", "shortest_distance_across_A": "The shortest distance between an atom of the substrate and one of the film.", "interface_dipole_eV": "How far joining raises the film's levels against the substrate's, from where a common vacuum level puts them.", "standard_errors": "Rough allowances for tied endings, a field in a slab, charge in r²SCAN's bands or a semimetal's gap on the k-mesh. They aren't statistical, and leave out the method's own error."}, "search": ["the learned potential PET-MAD, with D3's dispersion, relaxed 32 placings of 2 pairs of endings, and has a work of separation of 2.79 J/m² for this one", "MgMoN₂(0001) is made neutral by a partly filled outer plane, and ends, before relaxing and in 2 cells of its face, in Mg, N₂ at 1.3 Å, Mo₂ at 2.6 Å", "Ti₈C₅ ends, before relaxing and in one cell of its face, in C, Ti₄ at 1.3 Å, C₄ at 2.5 Å"], "other_endings": ["in the same DFT with Ti₈C₅ ending in Ti₄, C₄ at 1.2 Å, Ti₄ at 2.3 Å, which ranks 0.34 J/m² behind: electron barrier 1.53 eV, hole barrier −0.25 eV, dipole +1.27 eV and work of separation 1.94 J/m², with a bare work function of 4.75 eV for Ti₈C₅ and Ti–Mg nearest across (its joined cell's furthest atom, of Mg, moved 0.14 Å; less sure, for charge in r²SCAN's own bands, a negative barrier and states deep in a bare slab's gap)", "another pair of endings ties with the first, in this ranking or in the potential's alone, so its values could have come first"], "bonding": "shortest distance across 2.23 Å (C–Mg, the film's atom first); contacts within 1.17 times their covalent radii and 0.7 Å of both atoms' shortest: C–Mg 6.8 per nm² at 2.23 Å", "structure": {"cell_A": [[2.906, 5.034, 0.0], [-5.813, 0.0, 0.0], [0.0, 0.0, 56.0]], "symbols": "Mg N N Mo Mo N N Mg Mg N N Mo Mo N N Mg Mg N N Mo Mo N N Mg Mg N N Mo Mo N N Mg Mg N N Mo Mo N N Mg Mg N N Mo Mo N N Mg Mg N N Mo Mo N N Mg Mg N N Mo Mo N N Mg Mg N N Mo Mo N N Mg Mg N N Mo Mo N N Mg Ti Ti Ti Ti C C C C Ti Ti Ti Ti C Ti Ti Ti Ti C C C C Ti Ti Ti Ti C Ti Ti Ti Ti C C C C Ti Ti Ti Ti C", "substrate_atoms": 80, "positions_from_the_learned_potential_A": [[-2.9, 0.04, 7.3], [-1.45, 4.21, 8.47], [-2.9, 1.66, 8.54], [-1.45, 0.85, 9.78], [-2.91, 3.34, 9.72], [-1.45, 4.18, 11.02], [-2.91, 1.69, 11.06], [0.0, 5.03, 12.36], [-1.45, 2.52, 12.36], [-1.45, 0.84, 13.7], [-2.91, 3.36, 13.7], [-1.45, 4.19, 14.99], [-2.91, 1.68, 14.99], [-1.45, 0.84, 16.29], [-2.91, 3.36, 16.29], [-2.91, -0.0, 17.62], [-1.45, 2.52, 17.62], [-1.45, 4.19, 18.95], [-2.91, 1.68, 18.95], [-1.45, 0.84, 20.24], [-2.91, 3.36, 20.24], [-1.45, 4.19, 21.54], [-2.91, 1.68, 21.54], [-2.91, -0.0, 22.87], [-1.45, 2.52, 22.87], [-1.45, 0.84, 24.2], [-2.91, 3.36, 24.2], [-1.45, 4.19, 25.5], [-2.91, 1.68, 25.5], [-1.45, 0.84, 26.79], [-2.91, 3.36, 26.79], [-2.91, 0.01, 28.13], [-1.45, 2.52, 28.13], [-1.46, 4.21, 29.43], [-2.91, 1.67, 29.45], [-1.46, 0.83, 30.77], [-2.91, 3.37, 30.71], [-1.45, 4.17, 31.95], [-2.91, 1.71, 31.96], [-1.48, 2.56, 33.29], [0.0, 0.04, 7.3], [1.46, 4.21, 8.47], [0.0, 1.66, 8.54], [-4.36, 0.85, 9.78], [0.0, 3.34, 9.72], [1.45, 4.18, 11.02], [0.0, 1.69, 11.06], [-2.9, 5.03, 12.36], [1.45, 2.52, 12.36], [-4.36, 0.84, 13.7], [0.0, 3.36, 13.7], [1.45, 4.19, 14.99], [0.0, 1.68, 14.99], [-4.36, 0.84, 16.29], [0.0, 3.36, 16.29], [0.0, 0.0, 17.62], [1.45, 2.52, 17.62], [1.45, 4.19, 18.95], [0.0, 1.68, 18.95], [-4.36, 0.84, 20.24], [0.0, 3.36, 20.24], [1.45, 4.19, 21.54], [0.0, 1.68, 21.54], [0.0, 0.0, 22.87], [1.45, 2.52, 22.87], [-4.36, 0.84, 24.2], [0.0, 3.36, 24.2], [1.45, 4.19, 25.5], [0.0, 1.68, 25.5], [-4.36, 0.84, 26.79], [0.0, 3.36, 26.79], [-0.0, 0.01, 28.13], [-4.36, 2.51, 28.13], [1.45, 4.21, 29.43], [-0.0, 1.67, 29.47], [-4.36, 0.83, 30.77], [-0.0, 3.37, 30.72], [1.45, 4.17, 31.95], [-0.0, 1.72, 32.01], [1.48, 2.56, 33.29], [-1.45, 3.24, 48.67], [1.44, 3.24, 48.67], [-2.91, 0.71, 48.68], [-0.01, 0.72, 48.7], [-0.0, 4.08, 47.5], [-1.46, 1.56, 47.51], [-2.91, 4.08, 47.51], [-4.36, 1.56, 47.51], [-2.91, 2.4, 46.32], [1.48, 4.93, 46.27], [-1.48, 4.93, 46.27], [-0.01, 2.37, 46.27], [-0.0, 0.72, 44.95], [-4.39, 1.55, 43.65], [-1.44, 1.54, 43.65], [-2.9, 4.09, 43.66], [-0.0, 4.07, 43.62], [-2.91, 2.39, 42.43], [-1.46, 4.91, 42.43], [-0.0, 2.39, 42.43], [1.45, 4.91, 42.43], [-0.0, 0.72, 41.24], [-1.44, 3.24, 41.2], [1.43, 3.25, 41.2], [-2.91, 0.69, 41.2], [-0.01, 4.07, 39.9], [1.42, 4.9, 38.59], [-1.44, 4.9, 38.59], [-0.01, 2.42, 38.59], [-2.92, 2.4, 38.56], [-0.01, 0.7, 37.38], [1.44, 3.24, 37.35], [-2.92, 0.72, 37.38], [-1.46, 3.24, 37.36], [-0.01, 4.08, 36.18], [-4.35, 1.58, 36.17], [-1.49, 1.58, 36.17], [-2.92, 4.03, 36.12], [-2.91, 2.33, 34.91]], "relaxed_positions_A": [[-2.9, 0.04, 7.3], [-1.45, 4.21, 8.47], [-2.9, 1.66, 8.54], [-1.45, 0.85, 9.78], [-2.91, 3.34, 9.72], [-1.45, 4.18, 11.02], [-2.91, 1.69, 11.06], [0.0, 5.03, 12.36], [-1.45, 2.52, 12.36], [-1.45, 0.84, 13.7], [-2.91, 3.36, 13.7], [-1.45, 4.19, 14.99], [-2.91, 1.68, 14.99], [-1.45, 0.84, 16.29], [-2.91, 3.36, 16.29], [-2.91, 0.0, 17.62], [-1.45, 2.52, 17.62], [-1.45, 4.19, 18.95], [-2.91, 1.68, 18.95], [-1.45, 0.84, 20.24], [-2.91, 3.36, 20.24], [-1.45, 4.19, 21.54], [-2.91, 1.68, 21.54], [-2.91, 0.0, 22.87], [-1.45, 2.52, 22.87], [-1.45, 0.84, 24.2], [-2.91, 3.36, 24.2], [-1.45, 4.19, 25.5], [-2.91, 1.68, 25.5], [-1.45, 0.84, 26.79], [-2.91, 3.36, 26.79], [-2.91, -0.0, 28.14], [-1.45, 2.51, 28.15], [-1.45, 4.2, 29.45], [-2.91, 1.66, 29.47], [-1.46, 0.81, 30.79], [-2.91, 3.35, 30.73], [-1.45, 4.15, 31.94], [-2.9, 1.69, 31.97], [-1.49, 2.51, 33.25], [0.0, 0.04, 7.3], [1.46, 4.21, 8.47], [0.0, 1.66, 8.54], [-4.36, 0.85, 9.78], [0.0, 3.34, 9.72], [1.45, 4.18, 11.02], [0.0, 1.69, 11.06], [-2.9, 5.03, 12.36], [1.45, 2.52, 12.36], [-4.36, 0.84, 13.7], [0.0, 3.36, 13.7], [1.45, 4.19, 14.99], [0.0, 1.68, 14.99], [-4.36, 0.84, 16.29], [0.0, 3.36, 16.29], [0.0, 0.0, 17.62], [1.45, 2.52, 17.62], [1.45, 4.19, 18.95], [0.0, 1.68, 18.95], [-4.36, 0.84, 20.24], [0.0, 3.36, 20.24], [1.45, 4.19, 21.54], [0.0, 1.68, 21.54], [0.0, 0.0, 22.87], [1.45, 2.52, 22.87], [-4.36, 0.84, 24.2], [0.0, 3.36, 24.2], [1.45, 4.19, 25.5], [0.0, 1.68, 25.5], [-4.36, 0.84, 26.79], [0.0, 3.36, 26.79], [-0.0, -0.0, 28.15], [-4.36, 2.51, 28.15], [1.45, 4.2, 29.45], [-0.0, 1.66, 29.48], [-4.36, 0.81, 30.79], [-0.0, 3.36, 30.74], [1.45, 4.15, 31.94], [0.0, 1.7, 32.02], [1.49, 2.51, 33.25], [-1.45, 3.29, 48.75], [1.44, 3.29, 48.75], [-2.91, 0.76, 48.75], [-0.01, 0.77, 48.77], [-0.0, 4.12, 47.57], [-1.46, 1.6, 47.58], [-2.91, 4.12, 47.58], [-4.36, 1.61, 47.59], [-2.91, 2.45, 46.39], [1.48, 4.98, 46.34], [-1.48, 4.98, 46.34], [-0.01, 2.42, 46.34], [-0.0, 0.76, 45.03], [-4.39, 1.6, 43.73], [-1.44, 1.58, 43.73], [-2.9, 4.14, 43.73], [-0.0, 4.12, 43.69], [-2.91, 2.44, 42.5], [-1.46, 4.95, 42.5], [-0.0, 2.44, 42.5], [1.45, 4.95, 42.51], [-0.0, 0.76, 41.32], [-1.44, 3.28, 41.28], [1.43, 3.3, 41.28], [-2.91, 0.74, 41.28], [-0.01, 4.12, 39.95], [1.43, 4.95, 38.63], [-1.44, 4.94, 38.64], [-0.01, 2.46, 38.63], [-2.91, 2.44, 38.63], [-0.01, 0.76, 37.42], [1.45, 3.28, 37.4], [-2.91, 0.77, 37.43], [-1.46, 3.28, 37.4], [-0.01, 4.13, 36.22], [-4.34, 1.62, 36.2], [-1.48, 1.62, 36.2], [-2.91, 4.09, 36.16], [-2.91, 2.38, 34.96]], "largest_force_eV_per_A": 0.032}, "notes_on_the_results": {"warnings": ["Alone, the slab of MgMoN₂ has states deep in its gap, as a face that isn't fully reconstructed does. Its bare levels, the dipole and the work may therefore be far from a real surface's, and so may the line-up where the crystals hardly bond.", "The Fermi level has reached r²SCAN's own valence band, whose carriers hold it back, so the barriers are less sure. The edges are read just behind the relaxed atoms.", "A negative barrier's size isn't reliable, since the edges were corrected after the charge had settled, and the k-mesh misses the band's extremum. It means that there is little or no barrier, and that the other is about the gap."]}, "run_times": ["structure search with the learned potential PET-MAD and D3 (119 atoms): 197 s on 16 vCPUs (AMD EPYC).", "r²SCAN+rVV10 potentials and edges of a bulk crystal in our DFT code (8 atoms): 4 s on 16 vCPUs (AMD EPYC).", "HSE06 band edges of a bulk crystal in our DFT code (8 atoms): 5 s on 16 vCPUs (AMD EPYC).", "r²SCAN+rVV10 relaxation of a slab in our DFT code, 5 runs (39 to 119 atoms): 76 to 1,139 s each on 16 vCPUs (AMD EPYC, Intel Xeon).", "r²SCAN+rVV10 single point of a slab in our DFT code, 5 runs (39 to 119 atoms): 55 to 274 s each on 16 vCPUs (AMD EPYC, Intel Xeon)."]}